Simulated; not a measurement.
{"formula": "Ti10CuSn7", "space_group": "P-31m", "property": "altermagnetism and spin splitting", "method": {"name": "r²SCAN", "program": "dft", "known_error": "Its classing of a given order agreed with a second analysis for all 137 antiferromagnets in our tests, so it is as sure as the calculated order and structure."}, "notes": ["The values leave out spin–orbit coupling."], "caution": "The crystal's structure or ground state is in some doubt; see the notes after the results.", "structure": {"cell": {"a": 8.256, "c": 5.593}, "sites": [["Ti", "2c", "1/3", "2/3", 0], ["Ti", "2d", "1/3", "2/3", 0.5], ["Ti", "6k", 0.2744, 0, 0.2385], ["Cu", "1a", 0, 0, 0], ["Sn", "1b", 0, 0, 0.5], ["Sn", "6k", 0.3855, 0, 0.7471]], "relaxed_in": "r²SCAN", "starting_structure": "a guess, made by putting other elements into another crystal's structure, and relaxing or resizing it with learned potentials"}, "values": {"is_altermagnet": false, "largest_spin_moment_within_a_sphere_μB": 0.44}, "ground_state": {"method": "r²SCAN", "program": "dft", "energy_above_hull_meV_per_atom": 0, "magnetic_order": "antiferromagnetic", "kind_of_order_is_decided_in_this_method": false}, "notes_on_the_results": {"notes": ["In the calculated order, spins are opposed in half of the Ti1–Ti2 pairs at 2.80 Å. An element's sites are numbered as they come in the structure. The real crystal's pattern can be another.", "It isn't an altermagnet, since a translation takes one spin's atoms to the other's, which makes the two spins' bands the same at every k-point. None of the orders that were searched is one.", "The remaining notes are on the crystal's structure and ground state.", "The magnetic order is undecided, since the lowest states are too close to rank with confidence. DFT often gives a metal weak moments that the real one lacks, so this one's may not be real.", "In its magnetic order, a distortion shifts atoms by up to 0.01 Å, which is averaged out in the structure that is given."]}}